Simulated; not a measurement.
{"subject": "Diffusion of Ru's own atoms along the (20-21)[1-210] symmetric tilt boundary of Ru (hcp)", "series": ["Solutes and the host's own atoms diffusing along the (20-21)[1-210] symmetric tilt boundary of Ru (hcp), in which the moving element changes", "Diffusion of the host's own atoms along grain boundaries of Ru (hcp), in which the boundary changes", "Diffusion of the host's own atoms along the (20-21)[1-210] symmetric tilt boundary of metals, in which the host changes"], "method": "Plane-wave PAW r²SCAN, at a cutoff of 450 eV, with no spin–orbit coupling, zero-point energy, tunnelling or entropy. The periodic cell has 132 sites and one defect, 8.1 Å from its images. Its size is fixed, as are the atoms at its second boundary, 12.5 Å away. The perfect crystal's cell has 96 sites, and meshes that are about as dense. A learned potential proposed the defect's forms and the hops between them, some of several atoms at once, within about 4.5 Å of the boundary. An optimiser of ours then relaxed on r²SCAN's forces the forms that might be lowest, and the forms and saddles of the lowest routes, aiming at 0.03 eV/Å, on 5 k-points and with a Gaussian smearing of 0.25 eV. Those runs had no spin. Each relaxed hop was traced from end to end, in steps that move no atom by more than about 1 Å, so a short one may have no points but its ends and its top. No frequencies were calculated. Each energy is a single point on 33 k-points, with a search for lower electronic states, extrapolated from a smearing of 0.15 eV. There the program solves a few k-points and interpolates to the rest, and the search's trials take a coarser mesh. The other methods are such single points on r²SCAN's deciding structures, on 33 k-points, scaled to their own volume of Ru: PBEsol (360 eV, lengths × 0.9954) and RPBE (360 eV, lengths × 1.0116). Lengths, charges and moments are r²SCAN's. A route is a chain of hops that carries the defect on without end, at least partly along the named direction, and its migration barrier is its highest point over that defect's lowest form. An activation energy adds the cost of forming that defect, with the host's atoms taken from or given to the perfect crystal.", "known_errors": "In random cases without a gap, a second search, twice as hard and on another potential, changed the easiest direction's value by 0.03 eV on average (2% of the mean value), and by over 0.1 eV in 4 of 32, and the other direction's by 0.02 eV on average (1% of the mean value), and by over 0.1 eV in 3 of 32. In tests, mostly of metals' grain boundaries, a new search in a cell of about twice the area changed the easiest direction's value by 0.15 eV on average (8% of the mean value), and by over 0.1 eV in 7 of 12, and the other direction's by 0.13 eV on average (6% of the mean value), and by over 0.1 eV in 3 of 11. One ordered boundary or interface at 0 K isn't a real one, which is more disordered and has many routes.", "lab_check": "This sort missed its lab check, of activation energies in metals. Differences between guests in one metal were off by 0.41 eV, or 148% of their measured size. Differences between metals' self-diffusion were off by 0.50 eV, or 54% of their measured size. Most guests' measurements are of the triple product, which includes segregation, and were compared with the route's top over the guest in the perfect crystal. The median of three of our higher-energy boundaries stood for a polycrystal. Each was taken in its easiest direction, though a real polycrystal needs the harder ones too.", "clean_boundary": {"method": "r²SCAN", "crystal": "hcp", "disorientation_deg": 30.73, "energy_J_m2": 1.03, "excess_volume_A": 0.12, "work_of_separation_J_m2": 5.5, "roomiest_hole_radius_A": 2.03, "roomiest_hole_radius_in_the_bulk_A": 1.89, "repeat_in_coincidence_cells": 1, "found_by": "A search of 1,447 trials on interatomic potentials, ranked by the learned PET-MAD, varied the grains' slide, the boundary's number of atoms and its repeat, at the crystal's composition. r²SCAN relaxed the lowest candidates, and this is the lowest of those that ended soundly, or the simplest that ties with it."}, "doubts": ["Some of these results are doubtful; see the notes after them."], "in_the_perfect_crystal": [{"defect": "the Ru vacancy", "searched": {"PET-MAD": {"starts": 5, "forms": 1, "paths": 2}, "r²SCAN": {"forms": 1, "paths": 1}}, "forms": [{"form": "A", "emptiest_Ru_site_before_it_was_emptied": {"neighbours_A": {"Ru": [2.64, 2.64, 2.64, 2.64, 2.64, 2.64, 2.7, 2.7, 2.7, 2.7, 2.7, 2.7]}, "next_atom_beyond_those_A": 3.78, "Voronoi_volume_A3": 13.5}, "nearest_atom_to_that_site_now_A": 2.61, "over_the_lowest_form_eV": {"r²SCAN": 0.0}}], "formation_energy_eV": {"r²SCAN": 2.89, "PBEsol": 3.11, "RPBE": 2.72}, "main_hops": [{"hop": 1, "between_forms": ["A", "A"], "atoms_that_move_A": [["Ru", 2.68]], "Ru_at_the_top": {"neighbours_A": {"Ru": [2.39, 2.44, 2.44, 2.55, 2.8, 2.81, 2.81, 2.81]}, "next_atom_beyond_those_A": 3.48, "Voronoi_volume_A3": 16.7, "Bader_charge_e": 0.09}, "top_over_its_two_ends_eV": {"r²SCAN": [2.38, 2.38]}, "top_over_the_lowest_form_eV": {"r²SCAN": 2.38}}], "lowest_route_in_any_direction": {"hops_in_a_repeat": 1, "repeat_A": 2.7, "highest_hop": 1, "migration_barrier_eV": {"r²SCAN": 2.38, "PBEsol": 2.45, "RPBE": 2.19}}}, {"defect": "the Ru interstitial", "searched": {"PET-MAD": {"starts": 44, "forms": 4, "paths": 375}, "r²SCAN": {"forms": 3, "paths": 1, "further_tops_looked_at": 5}}, "forms": [{"form": "A", "Ru_atom_farthest_off_a_site": {"neighbours_A": {"Ru": [2.11, 2.21, 2.33, 2.38, 2.56, 2.64, 2.7, 2.8]}, "next_atom_beyond_those_A": 3.2, "Voronoi_volume_A3": 12.1, "from_the_nearest_Ru_site_A": 1.08, "Bader_charge_e": -0.03}, "host_atoms_well_off_their_sites": 2, "over_the_lowest_form_eV": {"r²SCAN": 0.0}}, {"form": "C", "Ru_atom_farthest_off_a_site": {"neighbours_A": {"Ru": [2.13, 2.13, 2.13]}, "next_atom_beyond_those_A": 2.67, "Voronoi_volume_A3": 11.5, "from_the_nearest_Ru_site_A": 1.56, "Bader_charge_e": 0.01}, "host_atoms_well_off_their_sites": 1, "over_the_lowest_form_eV": {"r²SCAN": 0.62}}], "formation_energy_eV": {"r²SCAN": 8.69, "PBEsol": 9.16, "RPBE": 8.13}, "main_hops": [{"hop": 1, "between_forms": ["A", "A"], "atoms_that_move_A": [["Ru", 0.69]], "Ru_at_the_top": {"neighbours_A": {"Ru": [2.11, 2.21, 2.33, 2.38, 2.56, 2.64, 2.7, 2.8]}, "next_atom_beyond_those_A": 3.2, "Voronoi_volume_A3": 12.1, "Bader_charge_e": -0.03}, "top": "Its higher end, as no barrier was found between the two.", "top_over_its_two_ends_eV": {"r²SCAN": [0.0, 0.0]}, "top_over_the_lowest_form_eV": {"r²SCAN": 0.0}}], "lowest_route_in_any_direction": {"hops_in_a_repeat": 6, "repeat_A": 12.79, "highest_hop": 1, "migration_barrier_eV": {"r²SCAN": 0.0, "PBEsol": 0.0, "RPBE": 0.0}}}], "at_the_boundary": [{"defect": "the Ru vacancy", "searched": {"PET-MAD": {"starts": 41, "forms": 12, "paths": 53}, "r²SCAN": {"forms": 10, "paths": 5, "further_tops_looked_at": 1}}, "forms": [{"form": "A", "emptiest_Ru_site_before_it_was_emptied": {"height_A": 1.18, "neighbours_A": {"Ru": [2.35, 2.59, 2.59, 2.62, 2.62, 2.66, 2.66, 2.7, 2.7, 2.73]}, "next_atom_beyond_those_A": 3.58, "Voronoi_volume_A3": 13.9}, "nearest_atom_to_that_site_now_A": 2.11, "over_the_lowest_form_eV": {"r²SCAN": 0.0}}, {"form": "B", "emptiest_Ru_site_before_it_was_emptied": {"height_A": 1.18, "neighbours_A": {"Ru": [2.35, 2.59, 2.59, 2.62, 2.62, 2.66, 2.66, 2.7, 2.7, 2.73]}, "next_atom_beyond_those_A": 3.58, "Voronoi_volume_A3": 13.9}, "nearest_atom_to_that_site_now_A": 1.2, "host_atoms_well_off_their_sites": 1, "over_the_lowest_form_eV": {"r²SCAN": 0.16}}, {"form": "C", "emptiest_Ru_site_before_it_was_emptied": {"height_A": 1.33, "neighbours_A": {"Ru": [2.62, 2.62, 2.63, 2.64, 2.65, 2.65, 2.66, 2.66, 2.66, 2.7, 2.7]}, "next_atom_beyond_those_A": 3.62, "Voronoi_volume_A3": 13.9}, "nearest_atom_to_that_site_now_A": 2.57, "over_the_lowest_form_eV": {"r²SCAN": 0.37}}, {"form": "D", "emptiest_Ru_site_before_it_was_emptied": {"height_A": 0.0, "neighbours_A": {"Ru": [2.64, 2.64, 2.7, 2.7, 2.73, 2.73, 2.75, 2.75, 2.79, 2.79, 2.79, 2.79]}, "next_atom_beyond_those_A": 3.84, "Voronoi_volume_A3": 14.7}, "nearest_atom_to_that_site_now_A": 2.63, "over_the_lowest_form_eV": {"r²SCAN": 0.38}}, {"form": "E", "emptiest_Ru_site_before_it_was_emptied": {"height_A": 2.2, "neighbours_A": {"Ru": [2.63, 2.63, 2.64, 2.64, 2.64, 2.66, 2.66, 2.7, 2.7, 2.72, 2.72, 2.75]}, "next_atom_beyond_those_A": 3.77, "Voronoi_volume_A3": 13.5}, "nearest_atom_to_that_site_now_A": 2.58, "over_the_lowest_form_eV": {"r²SCAN": 0.58}}, {"form": "F", "emptiest_Ru_site_before_it_was_emptied": {"height_A": 4.48, "neighbours_A": {"Ru": [2.63, 2.63, 2.64, 2.64, 2.64, 2.67, 2.69, 2.69, 2.7, 2.7, 2.72, 2.72]}, "next_atom_beyond_those_A": 3.77, "Voronoi_volume_A3": 13.5}, "nearest_atom_to_that_site_now_A": 2.62, "over_the_lowest_form_eV": {"r²SCAN": 0.74}}, {"form": "G", "emptiest_Ru_site_before_it_was_emptied": {"height_A": 0.0, "neighbours_A": {"Ru": [2.64, 2.64, 2.66, 2.66, 2.66, 2.66, 2.66, 2.66, 2.66, 2.66, 2.7, 2.7]}, "next_atom_beyond_those_A": 3.72, "Voronoi_volume_A3": 13.4}, "nearest_atom_to_that_site_now_A": 2.59, "over_the_lowest_form_eV": {"r²SCAN": 0.75}}, {"form": "H", "emptiest_Ru_site_before_it_was_emptied": {"height_A": 4.66, "neighbours_A": {"Ru": [2.62, 2.62, 2.63, 2.63, 2.63, 2.66, 2.7, 2.7, 2.7, 2.7, 2.73, 2.73]}, "next_atom_beyond_those_A": 3.7, "Voronoi_volume_A3": 13.5}, "nearest_atom_to_that_site_now_A": 2.58, "over_the_lowest_form_eV": {"r²SCAN": 0.8}}, {"form": "I", "emptiest_Ru_site_before_it_was_emptied": {"height_A": 1.18, "neighbours_A": {"Ru": [2.35, 2.59, 2.59, 2.62, 2.62, 2.66, 2.66, 2.7, 2.7, 2.73]}, "next_atom_beyond_those_A": 3.58, "Voronoi_volume_A3": 13.9}, "nearest_atom_to_that_site_now_A": 1.41, "host_atoms_well_off_their_sites": 1, "over_the_lowest_form_eV": {"r²SCAN": 1.03}}], "formation_energy_eV": {"r²SCAN": 1.88, "PBEsol": 2.01, "RPBE": 1.74}, "main_hops": [{"hop": 1, "between_forms": ["A", "I"], "atoms_that_move_A": [["Ru", 1.39]], "Ru_at_the_top": {"height_A": 0.94, "neighbours_A": {"Ru": [2.36, 2.41, 2.48, 2.56, 2.56, 2.74, 2.95]}, "next_atom_beyond_those_A": 3.2, "Voronoi_volume_A3": 16.0, "Bader_charge_e": 0.01}, "top_over_its_two_ends_eV": {"r²SCAN": [1.09, 0.07]}, "top_over_the_lowest_form_eV": {"r²SCAN": 1.09}}, {"hop": 2, "between_forms": ["A", "C"], "atoms_that_move_A": [["Ru", 2.58]], "Ru_at_the_top": {"height_A": 0.95, "neighbours_A": {"Ru": [2.39, 2.44, 2.59, 2.6, 2.62]}, "next_atom_beyond_those_A": 3.06, "Voronoi_volume_A3": 17.3, "Bader_charge_e": 0.06}, "top_over_its_two_ends_eV": {"r²SCAN": [1.37, 1.0]}, "top_over_the_lowest_form_eV": {"r²SCAN": 1.37}}, {"hop": 3, "between_forms": ["A", "D"], "atoms_that_move_A": [["Ru", 2.67]], "Ru_at_the_top": {"height_A": 0.7, "neighbours_A": {"Ru": [2.26, 2.43, 2.44]}, "next_atom_beyond_those_A": 2.93, "Voronoi_volume_A3": 18.2, "Bader_charge_e": 0.08}, "top_over_its_two_ends_eV": {"r²SCAN": [2.04, 1.66]}, "top_over_the_lowest_form_eV": {"r²SCAN": 2.04}}, {"hop": 4, "between_forms": ["D", "G"], "atoms_that_move_A": [["Ru", 2.58]], "Ru_at_the_top": {"height_A": 0.0, "neighbours_A": {"Ru": [2.4, 2.51, 2.51, 2.67, 2.85, 2.85, 2.93, 2.93]}, "next_atom_beyond_those_A": 3.53, "Voronoi_volume_A3": 17.7, "Bader_charge_e": 0.06}, "top_over_its_two_ends_eV": {"r²SCAN": [1.76, 1.39]}, "top_over_the_lowest_form_eV": {"r²SCAN": 2.14}}, {"hop": 5, "between_forms": ["C", "G"], "atoms_that_move_A": [["Ru", 2.59]], "Ru_at_the_top": {"height_A": 0.65, "neighbours_A": {"Ru": [2.37, 2.38, 2.47, 2.67, 2.75, 2.87, 2.89]}, "next_atom_beyond_those_A": 3.1, "Voronoi_volume_A3": 17.0, "Bader_charge_e": 0.07}, "top_over_its_two_ends_eV": {"r²SCAN": [1.99, 1.62]}, "top_over_the_lowest_form_eV": {"r²SCAN": 2.36}}], "lowest_route_along_[1-210]": {"hops_in_a_repeat": 2, "repeat_A": {"[1-210]": 2.7, "[10-1-4]": 0.0}, "highest_hop": 1, "migration_barrier_eV": {"r²SCAN": 1.09, "PBEsol": 1.16, "RPBE": 1.03}}, "lowest_route_along_[10-1-4]": {"hops_in_a_repeat": 4, "repeat_A": {"[1-210]": 4.06, "[10-1-4]": 8.84}, "highest_hop": 5, "migration_barrier_eV": {"r²SCAN": 2.36, "PBEsol": 2.52, "RPBE": 2.21}}}, {"defect": "the Ru interstitial", "searched": {"PET-MAD": {"starts": 103, "forms": 9, "paths": 91}, "r²SCAN": {"forms": 4, "paths": 6, "further_tops_looked_at": 9}}, "forms": [{"form": "A", "Ru_atom_farthest_off_a_site": {"height_A": 0.24, "neighbours_A": {"Ru": [2.25, 2.25, 2.28]}, "next_atom_beyond_those_A": 2.54, "Voronoi_volume_A3": 13.7, "from_the_nearest_Ru_site_A": 1.43, "Bader_charge_e": 0.02}, "host_atoms_well_off_their_sites": 3, "over_the_lowest_form_eV": {"r²SCAN": 0.0}}, {"form": "B", "Ru_atom_farthest_off_a_site": {"height_A": 0.22, "neighbours_A": {"Ru": [2.23, 2.24, 2.42, 2.5, 2.52, 2.56, 2.59, 2.73]}, "next_atom_beyond_those_A": 3.01, "Voronoi_volume_A3": 12.6, "from_the_nearest_Ru_site_A": 1.54, "Bader_charge_e": -0.05}, "host_atoms_well_off_their_sites": 1, "over_the_lowest_form_eV": {"r²SCAN": 0.23}}, {"form": "C", "Ru_atom_farthest_off_a_site": {"height_A": 1.62, "neighbours_A": {"Ru": [2.27, 2.27, 2.3, 2.52, 2.61, 2.67, 2.68, 2.79, 2.79]}, "next_atom_beyond_those_A": 3.41, "Voronoi_volume_A3": 12.9, "from_the_nearest_Ru_site_A": 1.39, "Bader_charge_e": -0.01}, "host_atoms_well_off_their_sites": 3, "over_the_lowest_form_eV": {"r²SCAN": 0.77}}, {"form": "D", "Ru_atom_farthest_off_a_site": {"height_A": 0.56, "neighbours_A": {"Ru": [2.22, 2.26, 2.26, 2.4, 2.57, 2.58]}, "next_atom_beyond_those_A": 2.96, "Voronoi_volume_A3": 12.9, "from_the_nearest_Ru_site_A": 1.36, "Bader_charge_e": 0.04}, "host_atoms_well_off_their_sites": 2, "over_the_lowest_form_eV": {"r²SCAN": 1.19}}], "formation_energy_eV": {"r²SCAN": 4.63, "PBEsol": 5.04, "RPBE": 4.35}, "main_hops": [{"hop": 1, "between_forms": ["A", "A"], "atoms_that_move_A": [["Ru", 0.68]], "Ru_at_the_top": {"height_A": 0.01, "neighbours_A": {"Ru": [2.31, 2.31, 2.54, 2.55, 2.65, 2.66, 2.89, 2.9, 2.96, 2.96, 2.97, 2.97]}, "next_atom_beyond_those_A": 3.79, "Voronoi_volume_A3": 13.5, "Bader_charge_e": -0.03}, "top_over_its_two_ends_eV": {"r²SCAN": [0.23, 0.23]}, "top_over_the_lowest_form_eV": {"r²SCAN": 0.23}}, {"hop": 2, "between_forms": ["A", "B"], "atoms_that_move_A": [["Ru", 0.8]], "Ru_at_the_top": {"height_A": 0.32, "neighbours_A": {"Ru": [2.23, 2.29, 2.4, 2.52, 2.55, 2.77]}, "next_atom_beyond_those_A": 2.86, "Voronoi_volume_A3": 13.5, "Bader_charge_e": 0.01}, "top": "Its higher end, as no barrier was found between the two.", "top_over_its_two_ends_eV": {"r²SCAN": [0.23, 0.0]}, "top_over_the_lowest_form_eV": {"r²SCAN": 0.23}}, {"hop": 3, "between_forms": ["A", "D"], "atoms_that_move_A": [["Ru", 1.5], ["Ru", 1.39], ["Ru", 1.29], ["Ru", 0.85]], "Ru_at_the_top": {"height_A": 0.81, "neighbours_A": {"Ru": [2.21, 2.21, 2.3, 2.53, 2.53, 2.67, 2.68]}, "next_atom_beyond_those_A": 3.04, "Voronoi_volume_A3": 13.0, "Bader_charge_e": -0.01}, "top_over_its_two_ends_eV": {"r²SCAN": [1.3, 0.12]}, "top_over_the_lowest_form_eV": {"r²SCAN": 1.3}}, {"hop": 4, "between_forms": ["C", "D"], "atoms_that_move_A": [["Ru", 1.12], ["Ru", 1.03], ["Ru", 0.92]], "Ru_at_the_top": {"height_A": 1.54, "neighbours_A": {"Ru": [2.25, 2.3, 2.36, 2.47, 2.47]}, "next_atom_beyond_those_A": 2.74, "Voronoi_volume_A3": 12.9, "Bader_charge_e": 0.01}, "top_over_its_two_ends_eV": {"r²SCAN": [0.57, 0.15]}, "top_over_the_lowest_form_eV": {"r²SCAN": 1.34}}, {"hop": 5, "between_forms": ["A", "C"], "atoms_that_move_A": [["Ru", 2.16], ["Ru", 1.82], ["Ru", 1.36], ["Ru", 1.05], ["Ru", 0.85], ["Ru", 0.84]], "Ru_at_the_top": {"height_A": 0.74, "neighbours_A": {"Ru": [2.25, 2.25, 2.28]}, "next_atom_beyond_those_A": 2.59, "Voronoi_volume_A3": 12.8, "Bader_charge_e": -0.02}, "top_over_its_two_ends_eV": {"r²SCAN": [2.16, 1.39]}, "top_over_the_lowest_form_eV": {"r²SCAN": 2.16}}], "lowest_route_along_[1-210]": {"hops_in_a_repeat": 2, "repeat_A": {"[1-210]": 5.41, "[10-1-4]": 0.0}, "highest_hop": 2, "migration_barrier_eV": {"r²SCAN": 0.23, "PBEsol": 0.16, "RPBE": 0.19}}, "lowest_route_along_[10-1-4]": {"hops_in_a_repeat": 4, "repeat_A": {"[1-210]": 6.76, "[10-1-4]": 8.84}, "highest_hop": 5, "migration_barrier_eV": {"r²SCAN": 2.16, "PBEsol": 2.21, "RPBE": 1.97}}}], "result": {"in the perfect crystal": {"carried_in_r²SCAN_by": "the Ru vacancy", "activation_energy_eV": {"r²SCAN": 5.27, "PBEsol": 5.57, "RPBE": 4.91}}, "along [1-210]": {"carried_in_r²SCAN_by": "the Ru vacancy", "activation_energy_eV": {"r²SCAN": 2.97, "PBEsol": 3.17, "RPBE": 2.77}}, "along [10-1-4]": {"carried_in_r²SCAN_by": "the Ru vacancy", "activation_energy_eV": {"r²SCAN": 4.24, "PBEsol": 4.52, "RPBE": 3.95}}, "easiest_direction_less_the_perfect_crystal_eV": {"r²SCAN": -2.3, "PBEsol": -2.4, "RPBE": -2.14}, "agreement": "The methods agree on the sign. In r²SCAN, PBEsol and RPBE the activation energy is lower along the boundary. They span 0.26 eV, or 11% of the largest.", "log10_rates": {"about": "The common logarithm of (kT/h) exp(−E/kT), per second, with that activation energy as E. The prefactor is assumed, and entropies and correlation are left out, so it may be off by a few powers of ten.", "at_100_C": {"easiest direction": {"r²SCAN": -27.2, "PBEsol": -29.9, "RPBE": -24.5, "spread": 5.4}, "perfect crystal": {"r²SCAN": -58.3, "PBEsol": -62.3, "RPBE": -53.4, "spread": 8.9}}, "at_400_C": {"easiest direction": {"r²SCAN": -9.1, "PBEsol": -10.6, "RPBE": -7.6, "spread": 3.0}, "perfect crystal": {"r²SCAN": -26.3, "PBEsol": -28.6, "RPBE": -23.6, "spread": 5.0}}}}, "structures": {"of": "the Ru vacancy, at the boundary, relaxed in r²SCAN", "cell_A": [[8.1123, 0.0, 0.0], [-4.0562, 8.8405, 0.0], [0.0, 0.0, 25.0707]], "boundary_at_z_A": 12.54, "symbols": "Ru Ru Ru Ru Ru Ru Ru Ru Ru Ru Ru Ru Ru Ru Ru Ru Ru Ru Ru Ru Ru Ru Ru Ru Ru Ru Ru Ru Ru Ru Ru Ru Ru Ru Ru Ru Ru Ru Ru Ru Ru Ru Ru Ru Ru Ru Ru Ru Ru Ru Ru Ru Ru Ru Ru Ru Ru Ru Ru Ru Ru Ru Ru Ru Ru Ru Ru Ru Ru Ru Ru Ru Ru Ru Ru Ru Ru Ru Ru Ru Ru Ru Ru Ru Ru Ru Ru Ru Ru Ru Ru Ru Ru Ru Ru Ru Ru Ru Ru Ru Ru Ru Ru Ru Ru Ru Ru Ru Ru Ru Ru Ru Ru Ru Ru Ru Ru Ru Ru Ru Ru Ru Ru Ru Ru Ru Ru Ru Ru Ru Ru", "lowest_form_A": [[1.35, 8.22, 0.0], [1.35, 1.65, 0.0], [1.35, 4.11, 1.18], [0.0, 6.35, 1.33], [0.0, 6.35, 23.74], [1.35, 4.11, 23.9], [4.06, 8.22, 0.0], [4.06, 1.65, 0.0], [4.06, 4.11, 1.18], [2.7, 6.35, 1.33], [2.7, 6.35, 23.74], [4.06, 4.11, 23.9], [6.76, 8.22, 0.0], [6.76, 1.65, 0.0], [6.76, 4.11, 1.18], [5.41, 6.35, 1.33], [5.41, 6.35, 23.74], [6.76, 4.11, 23.9], [1.35, 0.0, 2.21], [0.0, 2.25, 2.38], [-0.0, 4.72, 3.4], [1.35, 7.0, 3.53], [-0.0, 0.62, 4.49], [1.36, 2.87, 4.68], [1.35, 5.36, 5.63], [0.0, 7.61, 5.82], [1.35, 1.23, 6.74], [0.0, 3.5, 6.93], [-0.0, 5.97, 7.9], [1.35, 8.23, 8.08], [-0.0, 1.87, 9.02], [1.34, 4.14, 9.18], [1.32, 6.6, 10.21], [-0.0, 8.85, 10.35], [1.3, 2.51, 11.24], [-0.0, 0.6, 12.54], [-0.0, 7.18, 12.51], [0.0, 4.67, 13.47], [1.35, 2.47, 13.86], [-0.0, 8.82, 14.72], [1.33, 6.56, 14.84], [1.33, 4.12, 15.86], [-0.0, 1.83, 16.04], [1.35, 8.21, 16.99], [-0.0, 5.96, 17.17], [0.0, 3.48, 18.13], [1.35, 1.22, 18.32], [0.0, 7.6, 19.25], [1.35, 5.34, 19.44], [1.35, 2.86, 20.4], [-0.0, 0.6, 20.58], [1.35, 6.99, 21.54], [-0.0, 4.71, 21.67], [-0.0, 2.24, 22.7], [1.35, 0.0, 22.86], [4.05, 0.0, 2.21], [2.7, 2.25, 2.38], [2.7, 4.72, 3.4], [4.06, 7.0, 3.53], [2.7, 0.62, 4.5], [4.06, 2.87, 4.68], [4.05, 5.35, 5.64], [2.7, 7.62, 5.82], [4.05, 1.23, 6.76], [2.69, 3.5, 6.96], [2.7, 5.99, 7.89], [4.06, 8.23, 8.06], [2.7, 1.86, 9.04], [4.06, 4.13, 9.17], [4.05, 6.62, 10.16], [2.7, 8.85, 10.34], [4.05, 2.49, 11.22], [2.7, 4.74, 11.36], [2.69, 0.63, 12.53], [2.7, 7.19, 12.53], [2.73, 4.71, 13.69], [4.05, 2.47, 13.87], [2.7, 8.8, 14.73], [4.05, 6.56, 14.9], [4.05, 4.11, 15.92], [2.7, 1.84, 16.05], [4.06, 8.21, 17.0], [2.69, 5.96, 17.17], [2.7, 3.48, 18.13], [4.05, 1.22, 18.32], [2.7, 7.6, 19.25], [4.05, 5.34, 19.43], [4.06, 2.86, 20.4], [2.7, 0.6, 20.58], [4.06, 6.99, 21.54], [2.7, 4.71, 21.67], [2.7, 2.25, 22.7], [4.05, 0.0, 22.86], [6.76, 0.0, 2.21], [5.41, 2.25, 2.38], [5.41, 4.72, 3.4], [6.76, 7.0, 3.53], [5.4, 0.62, 4.5], [6.76, 2.87, 4.68], [6.76, 5.36, 5.63], [5.41, 7.62, 5.82], [6.76, 1.23, 6.75], [5.42, 3.5, 6.96], [5.41, 5.99, 7.89], [6.76, 8.23, 8.08], [5.41, 1.86, 9.04], [6.78, 4.14, 9.18], [6.78, 6.6, 10.21], [5.41, 8.85, 10.34], [6.8, 2.51, 11.24], [5.41, 4.74, 11.36], [5.42, 0.63, 12.54], [5.41, 7.19, 12.52], [5.38, 4.71, 13.69], [6.76, 2.47, 13.85], [5.41, 8.8, 14.73], [6.78, 6.56, 14.84], [6.78, 4.12, 15.86], [5.41, 1.84, 16.05], [6.76, 8.21, 16.99], [5.41, 5.96, 17.17], [5.42, 3.48, 18.13], [6.76, 1.22, 18.32], [5.41, 7.6, 19.25], [6.76, 5.34, 19.44], [6.76, 2.86, 20.4], [5.41, 0.6, 20.58], [6.76, 6.99, 21.54], [5.41, 4.71, 21.67], [5.41, 2.25, 22.7], [6.76, 0.0, 22.86]], "top_of_the_easiest_route_A": [[1.35, 8.22, 0.0], [1.35, 1.65, 0.0], [1.35, 4.11, 1.18], [0.0, 6.35, 1.33], [0.0, 6.35, 23.74], [1.35, 4.11, 23.9], [4.06, 8.22, 0.0], [4.06, 1.65, 0.0], [4.06, 4.11, 1.18], [2.7, 6.35, 1.33], [2.7, 6.35, 23.74], [4.06, 4.11, 23.9], [6.76, 8.22, 0.0], [6.76, 1.65, 0.0], [6.76, 4.11, 1.18], [5.41, 6.35, 1.33], [5.41, 6.35, 23.74], [6.76, 4.11, 23.9], [1.35, 0.01, 2.21], [0.0, 2.25, 2.38], [0.0, 4.72, 3.4], [1.36, 7.0, 3.52], [0.01, 0.62, 4.49], [1.36, 2.88, 4.67], [1.37, 5.36, 5.63], [0.02, 7.63, 5.81], [1.36, 1.25, 6.74], [0.01, 3.51, 6.93], [0.01, 6.0, 7.88], [1.36, 8.24, 8.07], [0.02, 1.87, 9.02], [1.35, 4.15, 9.17], [1.33, 6.6, 10.2], [0.02, 8.88, 10.34], [1.32, 2.52, 11.24], [-0.02, 0.6, 12.53], [-0.04, 7.12, 12.5], [0.04, 4.64, 13.48], [1.34, 2.45, 13.87], [-0.02, 8.78, 14.71], [1.31, 6.53, 14.85], [1.33, 4.1, 15.9], [-0.02, 1.83, 16.04], [1.34, 8.2, 17.0], [-0.02, 5.95, 17.17], [-0.02, 3.47, 18.13], [1.34, 1.21, 18.33], [-0.01, 7.59, 19.25], [1.33, 5.33, 19.44], [1.34, 2.85, 20.4], [-0.01, 0.6, 20.58], [1.35, 6.98, 21.54], [-0.01, 4.71, 21.68], [-0.0, 2.24, 22.7], [1.35, -0.0, 22.86], [4.06, 0.01, 2.21], [2.71, 2.25, 2.38], [2.71, 4.72, 3.4], [4.06, 7.0, 3.52], [2.71, 0.63, 4.49], [4.06, 2.88, 4.67], [4.06, 5.36, 5.63], [2.72, 7.62, 5.81], [4.07, 1.25, 6.75], [2.72, 3.52, 6.98], [2.72, 5.99, 7.89], [4.07, 8.22, 8.08], [2.72, 1.88, 9.06], [4.09, 4.16, 9.21], [4.11, 6.57, 10.23], [2.72, 8.77, 10.32], [4.12, 2.54, 11.25], [2.64, 4.74, 11.35], [2.69, 0.64, 12.53], [2.69, 7.18, 12.52], [2.69, 4.69, 13.7], [4.04, 2.45, 13.88], [2.68, 8.8, 14.73], [4.03, 6.56, 14.89], [4.02, 4.1, 15.93], [2.68, 1.82, 16.06], [4.04, 8.2, 17.0], [2.68, 5.96, 17.18], [2.69, 3.47, 18.14], [4.04, 1.21, 18.33], [2.69, 7.59, 19.25], [4.04, 5.34, 19.44], [4.05, 2.85, 20.4], [2.69, 0.6, 20.58], [4.05, 6.98, 21.54], [2.7, 4.7, 21.67], [2.7, 2.24, 22.7], [4.05, -0.0, 22.86], [6.76, 0.01, 2.21], [5.41, 2.25, 2.38], [5.41, 4.72, 3.4], [6.76, 7.0, 3.52], [5.42, 0.62, 4.49], [6.77, 2.88, 4.68], [6.77, 5.37, 5.62], [5.42, 7.62, 5.81], [6.77, 1.24, 6.74], [5.44, 3.51, 6.95], [5.42, 5.99, 7.9], [6.77, 8.28, 8.02], [5.43, 1.87, 9.04], [6.79, 4.14, 9.16], [6.8, 6.7, 10.11], [5.42, 8.86, 10.34], [6.81, 2.43, 11.21], [6.43, 4.85, 11.59], [5.42, 0.61, 12.53], [5.4, 7.19, 12.56], [5.29, 4.69, 13.66], [6.74, 2.46, 13.85], [5.4, 8.79, 14.73], [6.74, 6.55, 14.84], [6.74, 4.11, 15.84], [5.39, 1.82, 16.04], [6.75, 8.2, 16.99], [5.39, 5.95, 17.17], [5.4, 3.47, 18.13], [6.74, 1.21, 18.33], [5.4, 7.59, 19.25], [6.75, 5.33, 19.44], [6.75, 2.85, 20.4], [5.4, 0.6, 20.58], [6.76, 6.98, 21.54], [5.4, 4.7, 21.67], [5.4, 2.24, 22.7], [6.76, -0.0, 22.86]]}, "notes_on_the_results": {"doubts": ["For the Ru interstitial, at the boundary: its highest hop along [10-1-4] moves 6 atoms at once, by 8.1 Å in all, in a cell only 8.1 Å wide, so its barrier may depend on that width."]}, "run_times": ["search for forms and paths on the learned potential PET-MAD, 2 runs (131 to 133 atoms): 629 to 1,409 s each on 16 vCPUs (AMD EPYC).", "r²SCAN relaxations of forms, paths and saddles in the DFT code, 34 runs (95 to 133 atoms): 87 to 13,492 s each on 8 vCPUs (AMD EPYC, Intel Xeon).", "search for forms and paths on the learned potential PET-MAD, 16 runs (95 to 133 atoms): 2 to 2,826 s each on 8 vCPUs (AMD EPYC, Intel Xeon).", "r²SCAN single point, with a search for lower electronic states, in the DFT code, 15 runs (131 to 132 atoms): 42 to 69 s each on one H200.", "PBEsol stresses of the perfect crystal, for its lattice, in the DFT code (2 atoms): 13 s on 16 vCPUs (AMD EPYC).", "PBEsol single point, with a search for lower electronic states, in the DFT code, 4 runs (131 to 132 atoms): 19 to 29 s each on one H200.", "RPBE stresses of the perfect crystal, for its lattice, in the DFT code (2 atoms): 13 s on 16 vCPUs (AMD EPYC).", "RPBE single point, with a search for lower electronic states, in the DFT code, 4 runs (131 to 132 atoms): 21 to 24 s each on one H200.", "r²SCAN single point, with a search for lower electronic states, in the DFT code, 9 runs (133 atoms): 794 to 1,977 s each on 16 vCPUs (AMD EPYC, AMD EPYC 9755, Intel Xeon).", "PBEsol single point, with a search for lower electronic states, in the DFT code, 3 runs (133 atoms): 377 to 725 s each on 16 vCPUs (AMD EPYC 9755, Intel Xeon).", "RPBE single point, with a search for lower electronic states, in the DFT code, 3 runs (133 atoms): 429 to 865 s each on 16 vCPUs (AMD EPYC, Intel Xeon).", "r²SCAN single point, with a search for lower electronic states, in the DFT code, 6 runs (95 to 97 atoms): 548 to 732 s each on 8 vCPUs (AMD EPYC).", "PBEsol single point, with a search for lower electronic states, in the DFT code, 4 runs (95 to 97 atoms): 238 to 396 s each on 8 vCPUs (AMD EPYC).", "RPBE single point, with a search for lower electronic states, in the DFT code, 4 runs (95 to 97 atoms): 251 to 418 s each on 8 vCPUs (AMD EPYC)."]}